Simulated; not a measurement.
{"material": "F-43m BeTe(110) on R-3m KLaS₂(10-14)", "family": "junctions of semiconductors and insulators", "design": {"substrate": "KLaS2", "film": "BeTe", "fit": 1}, "method": "One abrupt interface between two stoichiometric slabs in vacuum, at 0 K, with the film strained to the substrate. Indices are on the axes of each space group's standard setting. Each crystal was relaxed beforehand in r²SCAN+rVV10 in VASP. The learned potential PET-MAD ranked its faces and endings, and with D3 chose the arrangement, and but for magnetic metals and some other magnets set the film's thinning and inner displacements and each slab's far face, which DFT holds as they are. r²SCAN+rVV10 in our DFT code (PAW, 480 eV, dipole correction) relaxed up to 6 Å on each side of the interface, and the same atoms of each slab alone, for up to three pairs of endings. The values are those of the pair with the highest work of separation less the cost of its two cuts, which is the potential's less what the bare slabs gain in DFT. Band edges are those of the unstrained bulk crystals in HSE06, plus any spin–orbit shift from r²SCAN in VASP, lined up by the atoms' potentials in each slab's middle, and followed to the interface along any field there.", "check_against_measurements": {"summary": "The valence offsets were compared with published measurements on 103 pairs, whatever face was measured, and the conduction offsets on 40, many of them derived from measured gaps. They were 0.91 and 0.93 eV off (root mean square). Half of the valence offsets were within 0.38 eV, but 19 missed by over 1 eV, and the worst by 3.9 eV. Sorted afterwards, those with a face that is said to be made neutral by a partly filled plane, or with a warning of a field, did no better than predicting no change, and those with a gap of over 6 eV were about 1.2 eV off. The work and the dipole are unchecked. About a fifth of the library was added after this comparison: most of its magnets, ordered alloys and semimetals, every crystal of over 24 atoms, and those with Pr, Nd or a noble gas.", "properties": {"valence offset": {"bar": "missed, with a mean error in a change of 0.92 eV, against a bar of 0.35 and 1.76 for predicting no change", "least_change_taken_as_resolved": "0.95 eV"}, "conduction offset": {"bar": "missed, with a mean error in a change of 0.70 eV, against a bar of 0.35 and 1.42 for predicting no change", "least_change_taken_as_resolved": "0.95 eV"}}}, "known_limit": "Our DFT code often warns that a k-mesh, which is shifted off Γ, lacks the crystal's symmetry. For 107 bulk crystals with that warning, the HSE06 gaps were within 0.1 eV of VASP's. Its effect on the slabs is untested.", "warnings": ["Nothing tests how far the two crystals would react in time, or whether this interface could be grown. Other faces, endings or oxygen contents can give very different values."], "substrate": {"formula": "KLaS2", "space_group": "R-3m", "lattice_lengths_A": [4.272, 4.272, 21.785], "face": "(10-14)", "cells_in_the_ending": 1, "outer_planes_before_relaxing": "KLaS, S at 0.3 Å", "on_the_relaxed_bare_face": "each element's outermost atom lies at a depth of 0.0 Å for S, 0.0 Å for K and 0.2 Å for La", "hse06_gap_eV": 3.45, "r2scan_rvv10_gap_without_spin_orbit_coupling_eV": 2.95, "spin_orbit_coupling_included": true, "bare_ionisation_energy_eV": 5.45, "bare_electron_affinity_eV": 2.01}, "film": {"formula": "BeTe", "space_group": "F-43m", "lattice_lengths_A": [5.645, 5.645, 5.645], "face": "(110)", "cells_in_the_ending": 1, "outer_planes_before_relaxing": "BeTe, BeTe at 2.0 Å", "on_the_relaxed_bare_face": "each element's outermost atom lies at a depth of 0.0 Å for Te and 0.7 Å for Be", "note": "The lattice lengths are the unstrained crystal's, and the bare levels the strained film's.", "hse06_gap_eV": 2.38, "r2scan_rvv10_gap_without_spin_orbit_coupling_eV": 2.3, "spin_orbit_coupling_included": true, "bare_ionisation_energy_eV": 5.4, "bare_electron_affinity_eV": 3.01}, "fit": "5 cells of BeTe(110) on 3 of KLaS₂(10-14), with [1-11] along [3-2-1-1], in 112.5 Å² and 172 atoms; the film is strained by +3.9% and −3.9% in the plane and −0.5% along its normal", "values": {"valence_offset_eV": 0.88, "conduction_offset_eV": -0.18, "work_of_separation_J_per_m2": 0.35, "shortest_distance_across_A": 2.06, "interface_dipole_eV": 0.83, "alignment": "straddling (type I), with the lower conduction edge in BeTe and the higher valence edge in BeTe"}, "standard_errors": {}, "definitions": {"valence_offset_eV": "The film's valence edge less the substrate's.", "conduction_offset_eV": "The film's conduction edge less the substrate's.", "work_of_separation_J_per_m2": "The energy to part the interface into two relaxed slabs, with the film still strained.", "shortest_distance_across_A": "The shortest distance between an atom of the substrate and one of the film.", "interface_dipole_eV": "How far joining raises the film's levels against the substrate's, from where a common vacuum level puts them."}, "search": ["the learned potential PET-MAD, with D3's dispersion, relaxed 32 placings, and has a work of separation of 0.39 J/m² for this one", "KLaS₂ ends, before relaxing and in one cell of its face, in KLaS, S at 0.3 Å", "BeTe ends, before relaxing and in one cell of its face, in BeTe, BeTe at 2.0 Å"], "other_endings": [], "bonding": "shortest distance across 2.06 Å (Be–S, the film's atom first); contacts within 1.17 times their covalent radii and 0.7 Å of both atoms' shortest: Be–S 0.9 per nm² at 2.06 Å, Te–La 1.8 per nm² at 3.46–3.47 Å, Te–K 3.6 per nm² at 3.58–3.92 Å", "structure": {"cell_A": [[4.272, 8.779, 0.0], [-8.544, 8.779, 0.0], [0.0, 0.0, 50.4]], "symbols": "S K La S S K La S S K La S S K La S S K La S S K La S S K La S S K La S S K La S S K La S S K La S S K La S S K La S S K La S S K La S S K La S S K La S S K La S Be Te Be Te Be Te Be Te Be Te Be Te Be Te Be Te Be Te Be Te Be Te Be Te Be Te Be Te Be Te Be Te Be Te Be Te Be Te Be Te Be Te Be Te Be Te Be Te Be Te Be Te Be Te Be Te Be Te Be Te Be Te Be Te Be Te Be Te Be Te Be Te Be Te Be Te Be Te Be Te Be Te Be Te Be Te Be Te Be Te Be Te Be Te Be Te Be Te Be Te", "substrate_atoms": 72, "positions_from_the_learned_potential_A": [[-4.27, 9.65, 6.9], [-6.41, 7.2, 6.95], [-2.14, 11.47, 7.14], [-4.27, 13.49, 7.17], [-2.14, 11.66, 9.94], [-4.27, 9.24, 10.05], [-4.27, 13.66, 10.04], [-6.41, 6.84, 10.2], [-4.27, 13.75, 12.95], [-2.14, 11.32, 13.1], [-6.41, 6.93, 13.1], [-4.27, 8.9, 13.26], [-6.41, 7.05, 16.01], [-4.27, 13.4, 16.16], [-4.27, 9.01, 16.16], [-2.14, 10.98, 16.32], [-4.26, 9.09, 19.06], [-6.42, 6.69, 19.19], [-2.14, 11.06, 19.25], [-4.29, 13.06, 19.4], [-2.11, 11.2, 22.09], [-4.26, 8.7, 22.43], [-4.21, 13.14, 22.3], [-2.23, 15.09, 22.26], [0.0, 0.87, 6.9], [2.14, 7.2, 6.95], [-6.41, 11.47, 7.14], [-0.0, 4.71, 7.17], [-6.41, 11.66, 9.94], [-0.0, 0.46, 10.05], [-0.0, 4.88, 10.04], [2.13, 6.84, 10.2], [0.0, 4.97, 12.95], [-6.41, 11.32, 13.1], [2.14, 6.93, 13.1], [0.0, 0.12, 13.26], [2.14, 7.05, 16.01], [0.0, 4.62, 16.16], [0.0, 0.23, 16.16], [-6.41, 10.98, 16.32], [-0.03, 0.31, 19.07], [2.13, 6.7, 19.21], [-6.4, 11.07, 19.23], [0.02, 4.28, 19.42], [-6.38, 11.21, 21.98], [-8.52, 8.8, 22.44], [-0.08, 4.3, 22.28], [2.06, 5.98, 23.34], [0.0, 9.65, 6.9], [-2.13, 7.2, 6.95], [-2.14, 2.69, 7.14], [-4.27, 4.71, 7.17], [-2.14, 2.88, 9.94], [-0.0, 9.24, 10.05], [-4.27, 4.88, 10.04], [-2.14, 6.84, 10.2], [-4.27, 4.97, 12.95], [-2.14, 2.54, 13.1], [-2.14, 6.93, 13.1], [0.0, 8.9, 13.26], [-2.14, 7.05, 16.01], [-4.27, 4.62, 16.16], [0.0, 9.01, 16.16], [-2.14, 2.2, 16.32], [0.01, 9.09, 19.08], [-2.12, 6.68, 19.14], [-2.14, 2.29, 19.25], [-0.02, 13.03, 19.3], [-2.19, 2.44, 22.11], [-0.04, 8.79, 22.53], [-4.29, 4.52, 22.14], [-2.1, 6.23, 22.13], [1.71, 10.42, 42.86], [-0.53, 10.58, 43.5], [-1.08, 11.79, 41.45], [2.52, 8.74, 41.38], [1.9, 10.05, 39.4], [-0.47, 10.5, 39.42], [-1.08, 11.8, 37.44], [2.52, 8.74, 37.44], [1.91, 10.04, 35.46], [-0.47, 10.5, 35.46], [-1.08, 11.8, 33.47], [2.52, 8.74, 33.47], [1.91, 10.04, 31.49], [-0.47, 10.5, 31.49], [-1.1, 11.81, 29.54], [2.52, 8.74, 29.51], [1.93, 10.03, 27.51], [-0.45, 10.46, 27.57], [-1.23, 12.09, 26.08], [2.46, 8.85, 25.47], [-4.27, 13.93, 42.86], [2.04, 5.32, 43.5], [1.48, 6.53, 41.45], [-3.46, 12.25, 41.38], [-4.08, 13.56, 39.4], [2.09, 5.24, 39.42], [1.48, 6.53, 37.44], [-3.46, 12.25, 37.44], [-4.07, 13.56, 35.46], [2.1, 5.23, 35.46], [1.48, 6.53, 33.47], [-3.46, 12.25, 33.47], [-4.07, 13.56, 31.49], [2.1, 5.23, 31.49], [1.49, 6.52, 29.46], [-3.47, 12.26, 29.51], [-4.15, 13.58, 27.54], [2.07, 5.27, 27.41], [1.53, 6.59, 25.25], [-3.5, 12.28, 25.54], [-1.7, 8.66, 42.86], [-3.94, 8.83, 43.5], [-4.5, 10.04, 41.45], [-0.89, 6.98, 41.38], [-1.52, 8.3, 39.4], [-3.89, 8.75, 39.42], [-4.5, 10.04, 37.44], [-0.89, 6.98, 37.44], [-1.51, 8.29, 35.46], [-3.88, 8.74, 35.46], [-4.5, 10.04, 33.47], [-0.89, 6.98, 33.47], [-1.51, 8.29, 31.49], [-3.88, 8.74, 31.49], [-4.5, 10.05, 29.54], [-0.88, 6.98, 29.53], [-1.46, 8.24, 27.53], [-3.85, 8.7, 27.55], [-4.72, 10.37, 26.14], [-0.9, 7.06, 25.5], [0.86, 3.39, 42.86], [-1.38, 3.56, 43.5], [-1.94, 4.77, 41.45], [-6.87, 10.49, 41.38], [1.05, 3.03, 39.4], [-1.33, 3.48, 39.42], [-1.94, 4.78, 37.44], [-6.87, 10.5, 37.44], [1.05, 3.02, 35.46], [-1.32, 3.47, 35.46], [-1.94, 4.78, 33.47], [-6.87, 10.5, 33.47], [1.05, 3.02, 31.49], [-1.32, 3.47, 31.49], [-1.94, 4.78, 29.53], [-6.87, 10.5, 29.52], [1.09, 3.06, 27.53], [-1.29, 3.45, 27.57], [-2.04, 5.13, 26.09], [-6.94, 10.56, 25.48], [-5.12, 6.9, 42.86], [-3.09, 15.85, 43.5], [-7.92, 8.28, 41.45], [-4.31, 5.22, 41.38], [-4.93, 6.54, 39.4], [-3.04, 15.77, 39.42], [-7.92, 8.29, 37.44], [-4.31, 5.23, 37.44], [-4.93, 6.53, 35.46], [-3.03, 15.76, 35.46], [-7.92, 8.29, 33.47], [-4.31, 5.23, 33.47], [-4.93, 6.53, 31.49], [-3.03, 15.76, 31.49], [-7.92, 8.3, 29.54], [-4.32, 5.23, 29.5], [-4.95, 6.54, 27.53], [-3.03, 15.75, 27.55], [-8.15, 8.65, 26.11], [-4.32, 5.25, 25.51]], "relaxed_positions_A": [[-4.27, 9.65, 6.9], [-6.41, 7.2, 6.95], [-2.14, 11.47, 7.14], [-4.27, 13.49, 7.17], [-2.14, 11.66, 9.94], [-4.27, 9.24, 10.05], [-4.27, 13.66, 10.04], [-6.41, 6.84, 10.2], [-4.27, 13.75, 12.95], [-2.14, 11.32, 13.1], [-6.41, 6.93, 13.1], [-4.27, 8.9, 13.26], [-6.41, 7.05, 16.01], [-4.27, 13.4, 16.16], [-4.27, 9.01, 16.16], [-2.14, 10.98, 16.32], [-4.26, 9.1, 19.06], [-6.43, 6.7, 19.2], [-2.15, 11.06, 19.24], [-4.29, 13.07, 19.42], [-2.11, 11.22, 22.12], [-4.25, 8.71, 22.39], [-4.22, 13.15, 22.29], [-2.23, 15.11, 22.3], [0.0, 0.87, 6.9], [2.14, 7.2, 6.95], [-6.41, 11.47, 7.14], [-0.0, 4.71, 7.17], [-6.41, 11.66, 9.94], [-0.0, 0.46, 10.05], [-0.0, 4.88, 10.04], [2.13, 6.84, 10.2], [0.0, 4.97, 12.95], [-6.41, 11.32, 13.1], [2.14, 6.93, 13.1], [0.0, 0.12, 13.26], [2.14, 7.05, 16.01], [0.0, 4.62, 16.16], [0.0, 0.23, 16.16], [-6.41, 10.98, 16.32], [-0.03, 0.32, 19.08], [2.13, 6.7, 19.19], [-6.4, 11.06, 19.23], [0.02, 4.28, 19.42], [-6.37, 11.22, 22.01], [-8.52, 8.8, 22.41], [-0.07, 4.32, 22.25], [2.06, 5.99, 23.39], [0.0, 9.65, 6.9], [-2.13, 7.2, 6.95], [-2.14, 2.69, 7.14], [-4.27, 4.71, 7.17], [-2.14, 2.88, 9.94], [-0.0, 9.24, 10.05], [-4.27, 4.88, 10.04], [-2.14, 6.84, 10.2], [-4.27, 4.97, 12.95], [-2.14, 2.54, 13.1], [-2.14, 6.93, 13.1], [0.0, 8.9, 13.26], [-2.14, 7.05, 16.01], [-4.27, 4.62, 16.16], [0.0, 9.01, 16.16], [-2.14, 2.2, 16.32], [0.01, 9.1, 19.09], [-2.13, 6.69, 19.14], [-2.15, 2.29, 19.24], [-0.02, 13.04, 19.3], [-2.19, 2.46, 22.12], [-0.03, 8.78, 22.49], [-4.3, 4.53, 22.13], [-2.1, 6.25, 22.15], [1.72, 10.42, 42.91], [-0.52, 10.59, 43.56], [-1.07, 11.8, 41.5], [2.53, 8.74, 41.43], [1.91, 10.06, 39.45], [-0.46, 10.51, 39.47], [-1.08, 11.8, 37.49], [2.53, 8.74, 37.49], [1.91, 10.05, 35.51], [-0.46, 10.5, 35.51], [-1.08, 11.8, 33.52], [2.53, 8.74, 33.52], [1.91, 10.05, 31.54], [-0.46, 10.5, 31.54], [-1.09, 11.81, 29.58], [2.53, 8.74, 29.55], [1.94, 10.03, 27.55], [-0.44, 10.46, 27.62], [-1.23, 12.08, 26.11], [2.47, 8.86, 25.51], [-4.26, 13.93, 42.91], [2.04, 5.32, 43.56], [1.49, 6.53, 41.5], [-3.45, 12.25, 41.43], [-4.07, 13.57, 39.45], [2.1, 5.24, 39.47], [1.49, 6.54, 37.49], [-3.45, 12.26, 37.49], [-4.07, 13.56, 35.51], [2.1, 5.23, 35.51], [1.49, 6.54, 33.52], [-3.45, 12.26, 33.52], [-4.07, 13.56, 31.54], [2.1, 5.23, 31.54], [1.5, 6.52, 29.5], [-3.46, 12.26, 29.55], [-4.14, 13.56, 27.57], [2.08, 5.28, 27.45], [1.53, 6.61, 25.28], [-3.49, 12.29, 25.56], [-1.7, 8.66, 42.91], [-3.94, 8.83, 43.56], [-4.49, 10.04, 41.5], [-0.89, 6.98, 41.43], [-1.51, 8.3, 39.45], [-3.88, 8.75, 39.47], [-4.49, 10.05, 37.49], [-0.89, 6.99, 37.49], [-1.5, 8.29, 35.51], [-3.88, 8.74, 35.51], [-4.49, 10.05, 33.52], [-0.89, 6.99, 33.52], [-1.5, 8.29, 31.54], [-3.88, 8.74, 31.54], [-4.5, 10.05, 29.58], [-0.87, 6.98, 29.57], [-1.45, 8.24, 27.56], [-3.85, 8.7, 27.6], [-4.7, 10.37, 26.16], [-0.91, 7.08, 25.52], [0.87, 3.4, 42.91], [-1.37, 3.56, 43.56], [-1.93, 4.78, 41.5], [-6.87, 10.5, 41.43], [1.06, 3.03, 39.45], [-1.32, 3.49, 39.47], [-1.93, 4.78, 37.49], [-6.87, 10.5, 37.49], [1.06, 3.03, 35.51], [-1.31, 3.48, 35.51], [-1.93, 4.78, 33.52], [-6.87, 10.5, 33.52], [1.06, 3.03, 31.54], [-1.31, 3.48, 31.54], [-1.93, 4.79, 29.57], [-6.86, 10.51, 29.56], [1.09, 3.07, 27.57], [-1.29, 3.46, 27.6], [-2.05, 5.14, 26.1], [-6.93, 10.56, 25.53], [-5.11, 6.91, 42.91], [-3.08, 15.85, 43.56], [-7.91, 8.29, 41.5], [-4.3, 5.23, 41.43], [-4.92, 6.55, 39.45], [-3.03, 15.78, 39.47], [-7.91, 8.29, 37.49], [-4.3, 5.23, 37.49], [-4.92, 6.54, 35.51], [-3.02, 15.77, 35.51], [-7.91, 8.29, 33.52], [-4.3, 5.23, 33.52], [-4.92, 6.54, 31.54], [-3.02, 15.77, 31.54], [-7.91, 8.3, 29.58], [-4.31, 5.23, 29.55], [-4.94, 6.54, 27.56], [-3.03, 15.74, 27.59], [-8.12, 8.64, 26.14], [-4.32, 5.25, 25.53]], "largest_force_eV_per_A": 0.048}, "run_times": ["structure search with the learned potential PET-MAD and D3 (172 atoms): 329 s on 16 vCPUs (AMD EPYC).", "r²SCAN+rVV10 potentials and edges of a bulk crystal in our DFT code, 2 runs (2 to 4 atoms): 4 to 7 s each on 16 vCPUs (AMD EPYC).", "HSE06 band edges of a bulk crystal in our DFT code, 2 runs (2 to 4 atoms): 6 to 8 s each on 16 vCPUs (AMD EPYC, Intel Xeon).", "r²SCAN+rVV10 relaxation of a slab in our DFT code, 3 runs (72 to 172 atoms): 91 to 637 s each on 16 vCPUs (Intel Xeon).", "r²SCAN+rVV10 single point of a slab in our DFT code, 3 runs (72 to 172 atoms): 34 to 103 s each on 16 vCPUs (Intel Xeon)."]}